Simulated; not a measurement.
{"property": "how strain changes a point defect's energies", "host": "crystalline InGaZnO4 with Ga and Zn ordered", "formula": "InGaZnO4", "defect": "a vacancy of O paired with an interstitial H", "symbol": "v_O–H_i", "method": "Plane-wave PAW DFT, in a supercell of 168 sites with one k-point away from Γ, Gaussian smearing of 0.01 eV and no symmetry, at 0 K and without vibrations, dispersion or spin–orbit coupling. Each charge starts from its own lowest site, structure and spin, which a search of many sites, rebonded shapes and random moves had found in r²SCAN and HSE06, without strain and with an older build. HSE06 relaxed the atoms to 0.005 eV/Å without strain, and to 0.01 at each strain of the series. DD-r²SCAN and r²SCAN each moved the atoms again, without strain. Each method has its own lattice and elastic constants, and its cutoff's middle is 510 eV in HSE06, 570 eV in DD-r²SCAN and 570 eV in r²SCAN. DD-r²SCAN is a dielectric-dependent global hybrid on r²SCAN, whose 24.7% of exact exchange is the inverse of r²SCAN's optical permittivity. Each relaxed cell was searched for lower electronic states. A strained one starts from the unstrained structure and magnetic order, so another form may come lower under strain. Dipoles come from the stress less the perfect supercell's, averaged over the defect's own symmetry. Charged formation energies have Kumagai and Oba's correction, with r²SCAN's static permittivity and its slope in the strain. Their dipoles take the band edge's own slope, in place of the program's estimated offset.", "known_error": "Against measurements, and as a share of their mean size, HSE06 missed the volumes of 12 dopants in Si, Ge, GaAs and diamond by 20% on average, the pressure shifts of 16 levels in Si, Ge, GaAs and InP by 19%, and the traceless dipoles of 6 defects in Si and diamond by 26%, with every clear sign right. Most of those levels' shifts are largely the band's own. No other host was checked, and so no oxide or nitride.", "definitions": "Strain and stress are positive in tension. The conventional cell's a lies along x and its b in the plane of x and y, and tensors are listed as xx, yy, zz, yz, xz and xy. The elastic dipole is minus the formation energy's slope in the strain, with the atoms' chemical potentials fixed. The relaxation volume is that energy's slope in the pressure, where 1 Å³ is 6.24 meV/GPa. It's the crystal's change of volume at a fixed number of sites. An atom's listed neighbours are only its nearest, and may leave out bonds that are over about a tenth longer. So these volumes and the series leave out the new site that a vacancy's atom may take elsewhere, which its formation volume and enthalpy would include. A charged defect's values depend on where its electrons go, and have the Fermi level tied to the valence band's top unless they name the conduction band. Where a strain splits either edge, dipoles and slopes take its mean, while the series takes the highest valence state and the lowest conduction one. Under biaxial strain the crystal is a film on the named plane with a free face, and under uniaxial stress a bar along the named direction with free sides, both by linear elasticity. The values hold only for the printed form and its copies under the host's symmetry. Any form on an unlike site or along an unlike bond wasn't strained, though it can lie close in energy and have slopes of the other sign.", "notes": ["By the search it can also take the charge +3, at which it wasn't strained."], "host_crystal": {"space_group": "P2/m", "a_b_c_Å": {"HSE06": [5.751, 3.292, 8.862], "DD-r²SCAN": [5.718, 3.272, 8.774], "r²SCAN": [5.758, 3.296, 8.828]}, "β_in_HSE06_degrees": 103.1, "volume_per_atom_Å3": {"HSE06": 11.67, "DD-r²SCAN": 11.42, "r²SCAN": 11.65}, "bulk_modulus_GPa": {"HSE06": 171, "DD-r²SCAN": 189, "r²SCAN": 176}, "elastic_constants_in_HSE06_GPa": {"C11": 278, "C12": 146, "C13": 133, "C15": 8, "C22": 283, "C23": 132, "C25": -10, "C33": 206, "C35": 2, "C44": 73, "C46": -11, "C55": 71, "C66": 66}, "band_gap_eV": {"HSE06": 3.03, "DD-r²SCAN": 4.2, "r²SCAN": 1.79}, "gap_under_pressure_meV_per_GPa": {"HSE06": 23.1, "DD-r²SCAN": 23.0, "r²SCAN": 19.7}, "dipole_to_add_per_unit_charge_for_the_conduction_band_in_HSE06_eV": [6.1, 8.3, 1.0, 0.0, 0.0, 0.0]}, "states": [{"charge": 1, "net_spin_μB": 0, "structure_in_HSE06": {"point_group_within_0.1_Å": "m", "in_words": "One H has 1 Ga at 1.77 Å and 2 Zn at 2.02 Å, and lies 0.31 Å from a site of O, which in the perfect crystal has 4 neighbours at a mean 2.00 Å.", "nearest_atoms_Å": ["H 0.00 0.00 0.00", "Ga -1.77 0.00 -0.05", "Zn 1.12 -1.68 -0.09", "Zn 1.12 1.68 -0.09"]}, "Bader_charges_and_volumes_in_HSE06": "H -0.51 e and 7.7 Å³; the perfect host's Ga +1.99 e and 8.0 Å³; the perfect host's In +1.98 e and 11.6 Å³; the perfect host's O -1.33 e and 13.1 Å³; the perfect host's Zn +1.35 e and 9.8 Å³", "elastic_dipole_eV": {"HSE06": [-0.4, -3.5, 2.7, 0.0, 1.1, 0.0], "DD-r²SCAN": [-0.7, -3.7, 3.2, 0.0, 1.0, 0.0], "r²SCAN": [-0.6, -3.4, 3.2, 0.0, 0.8, 0.0]}, "relaxation_volume_Å3": {"HSE06": 0.5, "DD-r²SCAN": 0.4, "r²SCAN": 0.4}, "relaxation_volume_with_the_Fermi_level_at_the_conduction_band_Å3": {"HSE06": 4.2, "DD-r²SCAN": 4.1, "r²SCAN": 3.6}, "slopes_of_the_formation_energy": {"meV_per_%_of_biaxial_strain": {"(0 0 1)": {"HSE06": 73, "DD-r²SCAN": 84, "r²SCAN": 79}}, "meV_per_%_of_strain_under_uniaxial_stress": {"[1 0 0]": {"HSE06": 7, "DD-r²SCAN": 9, "r²SCAN": 9}}}}], "agreement_of_the_methods": "Each of the defect's volumes and slopes has 3 methods. Of the 3 that aren't close to zero, they agree on every sign, and their range is a median 14% of the largest size.", "series_in_HSE06": {"hydrostatic_pressure": {"volume_change_%": [-1.5, 0.0, 1.5], "pressure_GPa": [2.68, 0.0, -2.45], "band_gap_eV": [3.092, 3.032, 2.974], "charge_+1": {"change_in_formation_energy_meV": [4, 0, -9], "the_same_at_the_conduction_band_meV": [64, 0, -67], "mean_distance_from_H_to_its_1_nearest_Ga_Å": [1.777, 1.772, 1.763]}}, "biaxial_strain_on_(0 0 1)": {"strain_%": [-2.0, -1.0, 0.0, 1.0, 2.0], "stress_GPa": [-5.47, -2.64, 0.0, 2.47, 4.77], "volume_change_per_unit_strain": 0.71, "band_gap_eV": [3.303, 3.166, 3.032, 2.904, 2.783], "rise_of_the_valence_top_beyond_its_mean_slope_meV": [0, 0, 0, -1, -5], "charge_+1": {"change_in_formation_energy_meV": [-159, -75, 0, 66, 122], "the_same_at_the_conduction_band_meV": [111, 59, 0, -63, -127], "mean_distance_from_H_to_its_1_nearest_Ga_Å": [1.771, 1.772, 1.772, 1.767, 1.76]}}, "uniaxial_stress_along_[1 0 0]": {"strain_%": [-1.0, 0.0, 1.0], "stress_GPa": [-1.73, 0.0, 1.7], "volume_change_per_unit_strain": 0.24, "band_gap_eV": [3.063, 3.032, 3.002], "charge_+1": {"change_in_formation_energy_meV": [-8, 0, 5], "the_same_at_the_conduction_band_meV": [23, 0, -26], "mean_distance_from_H_to_its_1_nearest_Ga_Å": [1.769, 1.772, 1.777]}}}, "run_times": ["HSE06 relaxation and search for lower states of the perfect supercell, in the DFT code (168 atoms): 39 s on one H100.", "HSE06 relaxation and search for lower states, in the DFT code (168 atoms): 51 s on one H200.", "HSE06 relaxations and searches for lower states under strain of the perfect supercell, in the DFT code, 3 runs (168 atoms): 62 to 110 s each on one H200.", "HSE06 relaxations and searches for lower states under strain, in the DFT code (168 atoms): 207 s on one H200.", "DD-r²SCAN relaxation and search for lower states of the perfect supercell, in the DFT code (168 atoms): 48 s on one H200.", "DD-r²SCAN relaxation and search for lower states, in the DFT code (168 atoms): 57 s on one H100.", "r²SCAN relaxation and search for lower states of the perfect supercell, in the DFT code (168 atoms): 88 s on 16 vCPUs (AMD EPYC).", "r²SCAN relaxation and search for lower states, in the DFT code (168 atoms): 81 s on 16 vCPUs (AMD EPYC)."]}